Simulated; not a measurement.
{"material": "amorphous Si₉₁Ti₉ oxynitride with 5% N", "family": "silicate, aluminate and oxynitride glasses", "design": {"Al": 0, "Mg": 0, "Sr": 0, "La": 0, "Y": 0, "Sc": 0, "Ta": 0, "Ti": 9, "nitrogen": 5}, "nominal_atomic_percent": {"Si": 30.84, "Ti": 3.05, "O": 62.81, "N": 3.31}, "method": "One small cell of this glass, which a learned potential quenched from the melt. r²SCAN in the DFT code relaxed the atoms without spin, in a cell whose volume the potential had set, and HSE06 was run on the result. A gap lies between a cell's highest filled and lowest empty levels at Γ, so tail and defect states count. The formation energy is from the elements' crystals and O₂ and N₂ molecules, with no correction. The quench is many orders of magnitude faster than any real melt's, and the glass has no hydrogen or pores, so a deposited film may be denser or lighter. This composition may crystallise, unmix or lose nitrogen when it is really melted.", "check_against_measurements": "None of these values has been checked against measurements.", "atoms_in_the_cell": {"N": 4, "O": 50, "Si": 25, "Ti": 3}, "shows_crystalline_order": false, "formation_energy_ev_per_atom": -2.75, "r2scan_gap_ev": 3.376, "hse06_gap_ev": 4.572, "relaxation": {"converged": true, "steps": 8, "energy_change_ev": -0.117, "largest_force_left_ev_per_angstrom": 0.035}, "structure_from_the_learned_potential": {"cubic_cell_side_angstrom": 10.684, "positions_angstrom": {"N": [[3.327, 1.937, 10.207], [5.052, 7.574, 4.512], [4.811, 1.784, 2.042], [5.847, 4.129, 3.447]], "O": [[1.394, 0.12, 9.329], [0.874, 5.011, 6.219], [9.982, 0.743, 7.913], [7.278, 7.834, 6.402], [2.309, 6.659, 10.487], [2.88, 9.132, 5.153], [0.072, 2.263, 10.076], [9.039, 1.151, 2.447], [2.648, 10.425, 0.976], [1.66, 4.056, 10.458], [8.395, 5.143, 2.375], [5.351, 9.671, 6.166], [5.498, 8.551, 0.428], [7.467, 5.74, 4.685], [1.014, 9.714, 3.203], [5.913, 3.527, 6.476], [8.314, 3.176, 4.073], [1.028, 7.351, 4.75], [0.831, 8.58, 0.7], [3.386, 4.541, 5.741], [6.762, 3.456, 8.973], [6.224, 9.072, 8.59], [8.213, 7.534, 0.379], [2.331, 3.425, 7.921], [4.7, 10.196, 3.646], [10.398, 3.741, 1.639], [3.915, 9.958, 9.433], [10.438, 6.635, 9.897], [7.863, 5.058, 7.157], [2.648, 8.134, 2.619], [7.387, 10.466, 0.959], [8.206, 2.419, 7.098], [8.131, 2.289, 0.217], [3.93, 4.699, 9.539], [6.798, 1.053, 3.833], [9.615, 6.743, 6.113], [8.418, 4.968, 10.24], [10.412, 5.213, 3.971], [6.31, 3.979, 0.836], [7.409, 8.374, 3.003], [4.432, 1.926, 4.69], [9.134, 0.96, 5.184], [0.249, 6.259, 1.689], [9.64, 0.134, 10.585], [2.549, 6.06, 7.852], [7.768, 10.403, 7.0], [1.748, 2.179, 1.636], [4.425, 7.313, 9.106], [3.748, 3.886, 1.535], [8.376, 7.094, 8.526]], "Si": [[3.299, 6.194, 9.291], [10.59, 0.781, 9.427], [4.983, 8.742, 9.589], [10.038, 5.116, 2.404], [2.293, 4.746, 6.93], [2.824, 0.262, 10.092], [5.189, 1.032, 3.535], [8.567, 0.88, 0.895], [0.748, 3.044, 0.646], [1.792, 9.298, 1.786], [6.635, 9.279, 7.064], [8.346, 1.557, 3.872], [8.801, 0.956, 6.796], [0.824, 6.991, 0.353], [7.201, 3.617, 7.437], [7.441, 3.674, 10.419], [7.514, 4.52, 3.619], [1.864, 8.532, 4.043], [8.827, 6.518, 9.966], [5.28, 3.513, 1.975], [8.302, 6.589, 7.017], [4.49, 9.106, 4.863], [0.15, 6.086, 5.257], [3.342, 2.29, 1.256], [2.848, 3.461, 9.479]], "Ti": [[4.821, 3.646, 5.076], [7.122, 8.702, 1.235], [6.777, 7.424, 4.435]]}}, "structure_relaxed_by_dft": {"cubic_cell_side_angstrom": 10.684, "positions_angstrom": {"N": [[3.281, 1.928, 10.219], [5.108, 7.566, 4.5], [4.806, 1.791, 2.053], [5.848, 4.1, 3.434]], "O": [[1.358, 0.097, 9.35], [0.856, 5.007, 6.239], [9.97, 0.774, 7.924], [7.278, 7.831, 6.411], [2.306, 6.658, 10.471], [2.92, 9.074, 5.165], [0.078, 2.247, 10.114], [9.049, 1.165, 2.443], [2.64, 10.428, 0.993], [1.66, 4.063, 10.461], [8.392, 5.153, 2.383], [5.382, 9.649, 6.153], [5.44, 8.579, 0.439], [7.432, 5.717, 4.703], [1.061, 9.68, 3.226], [5.911, 3.591, 6.484], [8.327, 3.18, 4.077], [1.068, 7.309, 4.727], [0.858, 8.569, 0.722], [3.347, 4.514, 5.711], [6.768, 3.471, 8.972], [6.208, 9.084, 8.616], [8.19, 7.561, 0.353], [2.315, 3.411, 7.923], [4.716, 10.199, 3.657], [10.397, 3.738, 1.646], [3.857, 9.93, 9.417], [10.439, 6.654, 9.892], [7.924, 5.054, 7.173], [2.7, 8.116, 2.621], [7.337, 10.517, 0.977], [8.166, 2.4, 7.083], [8.137, 2.319, 0.23], [3.921, 4.686, 9.522], [6.823, 1.051, 3.831], [9.622, 6.762, 6.07], [8.418, 4.997, 10.239], [10.4, 5.201, 3.972], [6.284, 3.996, 0.806], [7.346, 8.386, 2.939], [4.478, 1.939, 4.706], [9.142, 0.945, 5.187], [0.24, 6.255, 1.686], [9.602, 0.129, 10.578], [2.556, 6.044, 7.835], [7.778, 10.392, 7.016], [1.75, 2.196, 1.672], [4.426, 7.3, 9.097], [3.751, 3.887, 1.501], [8.408, 7.124, 8.505]], "Si": [[3.293, 6.179, 9.277], [10.573, 0.785, 9.441], [4.952, 8.74, 9.593], [10.031, 5.114, 2.404], [2.289, 4.725, 6.922], [2.792, 0.251, 10.1], [5.219, 1.037, 3.536], [8.546, 0.893, 0.899], [0.764, 3.048, 0.662], [1.826, 9.272, 1.807], [6.639, 9.27, 7.087], [8.363, 1.565, 3.877], [8.797, 0.952, 6.794], [0.829, 6.987, 0.355], [7.207, 3.635, 7.434], [7.443, 3.701, 10.422], [7.509, 4.519, 3.627], [1.911, 8.494, 4.043], [8.827, 6.553, 9.956], [5.274, 3.519, 1.961], [8.32, 6.601, 6.997], [4.52, 9.094, 4.852], [0.165, 6.074, 5.248], [3.337, 2.286, 1.272], [2.837, 3.453, 9.479]], "Ti": [[4.821, 3.652, 5.087], [7.087, 8.736, 1.205], [6.815, 7.443, 4.428]]}}, "run_times": ["a learned potential's quench at 7 K/ps in LAMMPS, 4 melts to a run, 4 runs (399 to 401 atoms): 3,253 to 3,316 s each on 4 vCPUs (AMD EPYC).", "a learned potential's quench of 6 small cells in LAMMPS (80 atoms): 180 s on 4 vCPUs (AMD EPYC).", "r²SCAN relaxation, 6 runs (77 to 82 atoms): 18 to 106 s each on 16 vCPUs (AMD EPYC, Intel Xeon).", "r²SCAN single point, 6 runs (77 to 82 atoms): 5 to 15 s each on 16 vCPUs (AMD EPYC, Intel Xeon).", "HSE06 single point, 6 runs (77 to 82 atoms): 19 to 33 s each on 16 vCPUs (AMD EPYC, Intel Xeon)."]}